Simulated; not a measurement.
{"property": "how strain changes a point defect's energies", "host": "germanium", "formula": "Ge", "defect": "Al on a site of Ge paired with As on a site of Ge", "symbol": "Al_Ge–As_Ge", "method": "Plane-wave PAW DFT, in a supercell of 256 sites with one k-point away from Γ, Gaussian smearing of 0.01 eV and no symmetry, at 0 K and without vibrations, dispersion or spin–orbit coupling. Each charge starts from its own lowest site, structure and spin, which a search of many sites, rebonded shapes and random moves had found in r²SCAN and HSE06, without strain and with an older build. HSE06 relaxed the atoms to 0.005 eV/Å without strain, and to 0.01 at each strain of the series. DD-r²SCAN and r²SCAN each moved the atoms again, without strain. Each method has its own lattice and elastic constants, and its cutoff's middle is 390 eV in HSE06, 450 eV in DD-r²SCAN and 450 eV in r²SCAN. DD-r²SCAN is a dielectric-dependent global hybrid on r²SCAN, whose 5.8% of exact exchange is the inverse of r²SCAN's optical permittivity. Each relaxed cell was searched for lower electronic states. A strained one starts from the unstrained structure and magnetic order, so another form may come lower under strain. Dipoles come from the stress less the perfect supercell's, averaged over the defect's own symmetry.", "known_error": "Against measurements, and as a share of their mean size, HSE06 missed the volumes of 12 dopants in Si, Ge, GaAs and diamond by 20% on average, the pressure shifts of 16 levels in Si, Ge, GaAs and InP by 19%, and the traceless dipoles of 6 defects in Si and diamond by 26%, with every clear sign right. Most of those levels' shifts are largely the band's own. No other host was checked, and so no oxide or nitride.", "definitions": "Strain and stress are positive in tension. The conventional cell's a lies along x and its b in the plane of x and y, and tensors are listed as xx, yy, zz, yz, xz and xy. The elastic dipole is minus the formation energy's slope in the strain, with the atoms' chemical potentials fixed. The relaxation volume is that energy's slope in the pressure, where 1 Å³ is 6.24 meV/GPa. It's the crystal's change of volume at a fixed number of sites. An atom's listed neighbours are only its nearest, and may leave out bonds that are over about a tenth longer. Germanium's gap and conduction edge are taken at L, as in the real crystal, though a method can put Γ lower. Under biaxial strain the crystal is a film on the named plane with a free face, and under uniaxial stress a bar along the named direction with free sides, both by linear elasticity. Slopes are for the printed orientation under each equivalent plane or direction. The series takes at each sign the one that lowers the energy most, as if the defect could turn.", "notes": ["In this host relaxation volumes, and the slopes that follow from them, depend on the supercell's size. In r²SCAN a larger supercell changed 9 of 13 tested states' relaxation volumes in this host by 12 to 36%."], "host_crystal": {"space_group": "Fd-3m", "a_b_c_Å": {"HSE06": [5.686, 5.686, 5.686], "DD-r²SCAN": [5.667, 5.667, 5.667], "r²SCAN": [5.676, 5.676, 5.676]}, "volume_per_atom_Å3": {"HSE06": 22.98, "DD-r²SCAN": 22.75, "r²SCAN": 22.86}, "bulk_modulus_GPa": {"HSE06": 72, "DD-r²SCAN": 74, "r²SCAN": 72}, "elastic_constants_in_HSE06_GPa": {"C11": 128, "C12": 44, "C44": 68}, "band_gap_eV": {"HSE06": 0.74, "DD-r²SCAN": 0.67, "r²SCAN": 0.43}, "gap_under_pressure_meV_per_GPa": {"HSE06": 50.6, "DD-r²SCAN": 48.3, "r²SCAN": 46.5}}, "states": [{"charge": 0, "net_spin_μB": 0, "structure_in_HSE06": {"point_group_within_0.04_Å": "3m", "in_words": "One As has 3 Ge at 2.49 Å and 1 Al at 2.50 Å, and lies on a site of Ge, which in the perfect crystal has 4 neighbours at a mean 2.46 Å. One Al has 3 Ge at 2.46 Å and 1 As at 2.50 Å, and lies on a site of Ge, which in the perfect crystal has 4 neighbours at a mean 2.46 Å.", "nearest_atoms_Å": ["As -0.72 0.72 -0.72", "Al 0.72 -0.72 0.72", "Ge 2.13 -2.13 -0.71", "Ge -0.71 -2.13 2.13", "Ge 2.13 0.71 2.13", "Ge -2.15 2.15 0.73", "Ge -2.15 -0.73 -2.15", "Ge 0.73 2.15 -2.15"]}, "Bader_charges_and_volumes_in_HSE06": "As -0.83 e and 29.4 Å³; Al +1.92 e and 8.5 Å³", "elastic_dipole_eV": {"HSE06": [1.2, 1.2, 1.2, 0.2, -0.2, 0.2], "DD-r²SCAN": [1.3, 1.3, 1.3, 0.2, -0.2, 0.2], "r²SCAN": [1.3, 1.3, 1.3, 0.2, -0.2, 0.2]}, "relaxation_volume_Å3": {"HSE06": 2.6, "DD-r²SCAN": 2.9, "r²SCAN": 2.9}, "slopes_of_the_formation_energy": {"meV_per_%_of_biaxial_strain": {"(0 0 1), (0 1 0), (1 0 0)": {"HSE06": -15, "DD-r²SCAN": -17, "r²SCAN": -17}}, "meV_per_%_of_strain_under_uniaxial_stress": {"[1 1 0], [1 0 -1], [0 1 1]": {"HSE06": -9, "DD-r²SCAN": -10, "r²SCAN": -10}, "[1 -1 0], [1 0 1], [0 1 -1]": {"HSE06": -6, "DD-r²SCAN": -7, "r²SCAN": -6}}}}], "agreement_of_the_methods": "Each of the defect's volumes and slopes has 3 methods. Of the 3 that aren't close to zero, they agree on every sign, and their range is a median 11% of the largest size.", "series_in_HSE06": {"hydrostatic_pressure": {"volume_change_%": [-1.5, 0.0, 1.5], "pressure_GPa": [1.13, 0.0, -1.04], "band_gap_eV": [0.796, 0.74, 0.686], "charge_0": {"change_in_formation_energy_meV": [18, 0, -18], "mean_distance_from_As_to_its_3_nearest_Ge_Å": [2.474, 2.487, 2.499], "mean_distance_from_Al_to_its_3_nearest_Ge_Å": [2.447, 2.459, 2.471]}}, "biaxial_strain_on_(0 0 1)_unless_another_is_named": {"strain_%": [-2.0, -1.0, 0.0, 1.0, 2.0], "stress_GPa": [-3.05, -1.47, 0.0, 1.36, 2.62], "volume_change_per_unit_strain": 1.3, "band_gap_eV": [0.715, 0.735, 0.74, 0.598, 0.45], "charge_0": {"change_in_formation_energy_meV": [26, 14, 0, -16, -35], "mean_distance_from_As_to_its_3_nearest_Ge_Å": [2.466, 2.476, 2.487, 2.498, 2.509], "mean_distance_from_Al_to_its_3_nearest_Ge_Å": [2.438, 2.448, 2.459, 2.47, 2.481]}}, "uniaxial_stress_along_[1 1 0]_unless_another_is_named": {"strain_%": [-1.0, 0.0, 1.0], "stress_GPa": [-1.42, 0.0, 1.35], "volume_change_per_unit_strain": 0.64, "band_gap_eV": [0.639, 0.74, 0.616], "charge_0": {"direction": ["[1 -1 0]", null, "[1 1 0]"], "change_in_formation_energy_meV": [5, 0, -10], "mean_distance_from_As_to_its_3_nearest_Ge_Å": [2.483, 2.487, 2.494], "mean_distance_from_Al_to_its_3_nearest_Ge_Å": [2.455, 2.459, 2.466]}}}, "run_times": ["HSE06 relaxation and search for lower states of the perfect supercell, in the DFT code (256 atoms): 84 s on one H200.", "HSE06 relaxation and search for lower states, in the DFT code (256 atoms): 87 s on one H100.", "HSE06 relaxations and searches for lower states under strain of the perfect supercell, in the DFT code, 4 runs (256 atoms): 146 to 266 s each on one H200.", "HSE06 relaxations and searches for lower states under strain, in the DFT code (256 atoms): 641 s on one H100.", "DD-r²SCAN relaxation and search for lower states of the perfect supercell, in the DFT code (256 atoms): 108 s on one H200.", "DD-r²SCAN relaxation and search for lower states, in the DFT code (256 atoms): 111 s on one H100.", "r²SCAN relaxation and search for lower states of the perfect supercell, in the DFT code (256 atoms): 252 s on 32 vCPUs (AMD EPYC).", "r²SCAN relaxation and search for lower states, in the DFT code (256 atoms): 534 s on 32 vCPUs (AMD EPYC 9755)."]}